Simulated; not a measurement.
{"property": "local vibrational modes of a defect", "host": "wurtzite BeO", "formula": "BeO", "defect": "a vacancy of Be paired with an interstitial H", "symbol": "v_Be–H_i", "charge": "0", "space_group_of_the_host": "P6_3mc", "series": ["Local modes of an interstitial H paired with another defect, in wurtzite BeO", "Local modes of v_Be–H_i in wurtzite BeO, by charge", "Local modes of v_Be–H_i(0) across hosts"], "method": "Every value is calculated by DFT, and not measured, in the plane-wave PAW program VASP 6.6.1, and is in the meta-GGA r²SCAN unless it's under another method's name. The cell has 104 sites, on the lattice of r²SCAN in our DFT code, with one mean-value k-point, a cutoff of 500 eV and the PAW files Be, H_GW and O_GW_new. Each run began with a rough one in PBEsol. The form and spin that it starts from were the lowest at this charge in HSE06, in a search of many sites, shapes and spins in our DFT code, on an earlier build, in which this charge is stable for some Fermi levels. That leaves out states whose carrier spreads into the host's bands. Such a search misses a lower form in about 4% of cases. r²SCAN relaxed that start, and moved the light atom (H#1) by ±0.02 Å along three axes. The other force constants began as the perfect supercell's in r²SCAN, with guessed springs for new bonds. Those that a local mode needs were then calculated, by further moves along it, until at least 95% of it lay along calculated moves. That analysis is by our own code. To compare methods, the screened hybrid HSE06 and the GGAs PBEsol and RPBE were each set to relax the defect in that cell, and to move it there along the highest of those modes, up to three (only the highest of a degenerate set), allowing for a small change in their shape. All keep that one lattice. Each method's own would change its values. A stretch's anharmonic levels solve Schrödinger's equation on r²SCAN's curve along that mode alone. That leaves out its coupling to bends, rotation and the neighbours' own motion, which matters most for H between two atoms or in a strong hydrogen bond. There is no dispersion term, spin–orbit coupling, temperature or zero-point expansion of the lattice.", "lab_check": "For modes of H, r²SCAN passed a check against 43 measured lines, mostly stretches, in Si, Ge, III–V and II–VI compounds and oxides. Taking the anharmonic fundamental where one is given, it was 3.3% off on average and 12% at worst, and its changes between defects in one host were 15% off, with the right sign in all 61 that were over 3%. Ten of those stretches have only a harmonic value, which was 5% too high on average. With the same anharmonic shifts, HSE06 was about 4% off (mostly too high), PBEsol 6% (mostly too low) and RPBE 3%. Over both H and heavier atoms, 45 isotope shifts were 4.6% off. Most of the measured lines were read in abstracts, reviews and tables, and no mode in a gap of the host's bands was among them.", "known_error": "In 95 defects in oxides, nitrides and other crystals with wide gaps, a cell of about twice this size changed local modes by 0.5% on average and 2.6% at most, but for one that relaxed otherwise. A 2×2×2 k-mesh changed those of about 120 defects by 0.2% on average and 3% at most. Harder PAW files at 950 eV changed 115 defects' modes by 0.5% on average and 7% at most. Moving every atom changed three defects' by at most 0.2%. A mode near a band's edge can count as local in one cell and not in another, and one can be missed if it's weakly localised, above all in a gap, or if it lies mostly on a displaced neighbour. Under 1,000 cm⁻¹ HSE06's values, which come from its forces, are now and then rough. ", "definitions": "A local mode here lies outside the perfect crystal's phonon bands (over 1% above their top, or in a gap and 2.5% clear of them), and has at least 30% of its kinetic energy on the light atoms and their neighbours. The defect's other atoms may have modes of their own, which are given apart, and only where they were calculated and lie over 2% above the bands. The point group is that of the atoms within about 3 Å of the defect, to 0.05 Å. Modes that it makes degenerate are given as one, at their mean, since the cell's shape and its k-points can split them, and can lower the point group too. Wavenumbers are harmonic unless they're called anharmonic, and are for each element's commonest isotope. Whether a mode shows in infrared absorption or Raman scattering isn't calculated. A light atom's force constants and own wavenumbers are with every other atom held, along its three principal axes, and aren't lines of a spectrum. Its quartiles are those of the wavenumbers among which its kinetic energy along that axis is shared once all atoms move. Inside the host's bands these are rough, since they rest mostly on the perfect crystal's force constants, and are no sharp lines. A small v is a vacancy.", "notes": ["In r²SCAN an empty level lies only 0.09 eV above a filled one of the same spin, which can soften its modes too much.", "PBEsol has no values, as its electrons didn't keep one state with a gap.", "RPBE has no values, as its electrons didn't keep one state with a gap."], "structure_in_r²SCAN": {"shape": "One H lies between the sites, with 1 O at 0.99 Å. A 4-fold site of Be is empty, 0.71 Å from the H.", "point_group": "C1", "atoms_Å": {"H#1": "0.000 0.000 0.000", "O#2": "0.843 0.404 -0.316", "O#3": "-1.962 0.427 -0.345", "O#4": "-0.535 -2.103 -0.336", "O#5": "-0.511 -0.417 2.018"}, "largest_force_left_eV/Å": 0.009}, "electrons_in_r²SCAN": {"net_spin_μB": 1, "moments_in_the_atoms'_spheres_μB": {"O#3": 0.09, "O#4": 0.43, "O#5": 0.18}, "least_gap_within_one_spin_at_the_k_point_eV": 0.09, "energies_of_other_net_spins_above_it_unrelaxed_eV": {"3 μB": 8.75}}, "top_of_the_host's_phonon_bands_in_r²SCAN": "1090 cm⁻¹, from the force constants of a perfect cell of 224 sites. Those lack the long-range field of the longest longitudinal optical waves, which may lie higher, or in a gap. Without that field a gap among the optical bands can also close, and a mode in it then isn't listed.", "local_modes": [{"r²SCAN_wavenumber_cm⁻¹": 3363, "degeneracy": 1, "lies": "209% above the host's phonon bands", "motion": "It mainly stretches O#2–H#1.", "shares_of_its_kinetic_energy": {"H#1": 0.94, "O#2": 0.06}, "moves_for_a_longest_of_1": {"H#1": "-0.84 -0.43 0.32", "O#2": "0.05 0.03 -0.02"}, "changes_of_bonds_with_those_moves": {"H#1–O#2": 1.06}, "direction_of_H#1's_move": "71° from the c axis", "isotopes_in_r²SCAN": [{"change": "D in place of H at H#1", "wavenumber_cm⁻¹": 2448, "shift_cm⁻¹": -915.2, "ratio_of_H's_to_D's": 1.374}, {"change": "¹⁸O in place of ¹⁶O at O#2", "wavenumber_cm⁻¹": 3353, "shift_cm⁻¹": -10.7}], "anharmonic_in_r²SCAN": {"fundamental_cm⁻¹": 3142, "change_from_the_harmonic_%": -6.6, "first_overtone_cm⁻¹": 6040, "fundamental_with_D_cm⁻¹": 2333, "ratio_of_H's_to_D's": 1.347, "change_in_O#2–H#1_in_Å_and_energy_in_eV": ["-0.262 2.850", "-0.131 0.476", "0.000 0.000", "0.131 0.246", "0.262 0.722", "0.392 1.199", "0.523 1.588"], "notes": ["Of the terms that are left out, the neighbours' giving way to its mean pull would by itself lower it by roughly 1%."]}, "by_method_cm⁻¹": {"r²SCAN": 3363, "HSE06": 3364}, "methods'_range_as_%_of_their_mean": 0.0}], "light_atoms_in_r²SCAN": [{"atom": "H#1", "neighbours_Å": {"O#2": 0.987}, "nearest_N_O_or_F_that_it_faces": "O#3, at 2.04 Å from it and 2.81 Å from O#2, with an angle of 133° at the H", "principal_axes": [{"axis": "-0.84 -0.43 0.32", "force_constant_eV/Å²": 39.5, "own_wavenumber_cm⁻¹": 3266, "quartiles_cm⁻¹": [3360, 3360, 3360]}, {"axis": "-0.15 0.76 0.63", "force_constant_eV/Å²": 3.74, "own_wavenumber_cm⁻¹": 1004, "quartiles_cm⁻¹": [1010, 1080, 1080]}, {"axis": "-0.52 0.48 -0.71", "force_constant_eV/Å²": 2.45, "own_wavenumber_cm⁻¹": 814, "quartiles_cm⁻¹": [680, 860, 950]}], "harmonic_zero_point_energy_saved_by_D_meV": 89}], "bonds_by_method_Å": {"H#1–O#2": {"r²SCAN": 0.987, "HSE06": 0.987}, "H#1···O#3": {"r²SCAN": 2.037, "HSE06": 2.018}}, "host_crystal": {"primitive_cell_Å": ["2.6907 0.0000 0.0000", "-1.3454 2.3303 0.0000", "0.0000 0.0000 4.3706"], "supercell_matrices": {"104 sites": [[-1, -4, 0], [-3, 1, 0], [-1, -2, -2]]}}, "run_times": ["r²SCAN relaxation, force constants and local modes, in VASP, in the small cell (104 atoms): 4,311 s on 16 vCPUs (AMD EPYC).", "HSE06 relaxation and displacements, in VASP, in the small cell (104 atoms): 2,220 s on 32 vCPUs (AMD EPYC).", "PBEsol relaxation and displacements, in VASP, in the small cell (104 atoms): 755 s on 16 vCPUs (AMD EPYC).", "RPBE relaxation and displacements, in VASP, in the small cell (104 atoms): 734 s on 16 vCPUs (AMD EPYC).", "r²SCAN single point at another spin, in VASP, in the small cell (104 atoms): 161 s on 16 vCPUs (AMD EPYC)."]}